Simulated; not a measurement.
{"formula": "LaRuGa", "space_group": "P4/nmm", "property": "orbital make-up of the electronic states", "method": {"name": "r²SCAN, with Löwdin's projections of the states", "program": "our DFT code", "known_error": "In our tests on 61 crystals, our DFT code and VASP agreed within 0.05 eV on a centre and 1 point on a share nine times in ten, but another choice of orbitals often changes a share by 10 to 60% of itself, and typically moves a centre by 0.1 eV, or by 0.3 for an early metal's d and 0.7 for a metal's p."}, "notes": ["Our DFT code projects the states on free atoms' orbitals, made orthogonal by Löwdin's method, and our own script averages over energy, so counts and shares are approximate.", "A shell's centre is the mean energy of the middle 80% of its filled states, over all its element's atoms, and its marks are the means around their 10% and 90% points. Its count includes its share of the bonds, so a formally empty shell has one too.", "Energies are from the Fermi level, and states are counted down to −12 eV, or −17 for La 5d, Ga 4s and Ga 4p. A shell may have gaps between its marks, so its centre is a mean and needn't be a level. Weight in a distant band can pull a mark far out, and the centre too.", "Densities of states are of both spins, and are converged to about 5%, except beside narrow peaks and in dips. Those at the Fermi level are averaged over about 0.1 eV, so beside a steep edge they take in its tail.", "The rest of the states lies in shells that aren't named, such as most elements' outer s, or in no orbital, as between the atoms. Most metals' empty p shells aren't projected on, so their neighbours' counts and shares take in part of that weight.", "The d shell of La is wide enough to take in part of the neighbours' states, so its weight in the filled states and at the Fermi level can be too high.", "The f shell of La is empty in the free atom, so its count is mixed in from other states, and its weight in the filled states and at the Fermi level depends much on the projection."], "caution": "The crystal's structure or ground state is in some doubt; see the notes after the results.", "values": {"filled_shells": {"La 5d": {"electrons_per_atom": 2.0, "centre_eV": -2.29, "lower_mark_eV": -5.8, "upper_mark_eV": -0.5}, "La 4f": {"electrons_per_atom": 0.2, "centre_eV": -1.65, "lower_mark_eV": -3.8, "upper_mark_eV": -0.4}, "Ru 4d": {"electrons_per_atom": 7.4, "centre_eV": -2.13, "lower_mark_eV": -4.0, "upper_mark_eV": -0.9}, "Ga 4s": {"electrons_per_atom": 1.2, "centre_eV": -6.57, "lower_mark_eV": -7.3, "upper_mark_eV": -2.5}, "Ga 4p": {"electrons_per_atom": 2.0, "centre_eV": -2.33, "lower_mark_eV": -3.8, "upper_mark_eV": -0.6}}, "states_at_the_fermi_level_per_eV_per_atom": 0.36, "mean_states_per_eV_per_atom_in_ranges_from_the_fermi_level": {"−1.5 to 0 eV": 0.82, "−0.3 to 0 eV": 0.25, "0 to 0.3 eV": 0.64, "0 to 1.5 eV": 0.81}, "shares_at_the_fermi_level_percent": {"La 5d": 45, "Ga 4p": 20, "Ru 4d": 20, "La 4f": 4, "Ga 4s": 1, "the rest": 9}, "states_at_the_fermi_level_per_eV_per_atom_of_its_element": {"La 5d": 0.49, "La 4f": 0.047, "Ru 4d": 0.21, "Ga 4s": 0.012, "Ga 4p": 0.22}}, "structure": {"origin_choice": 2, "cell": {"a": 4.491, "c": 6.828}, "sites": [["La", "2c", 0.25, 0.25, 0.2898], ["Ru", "2a", 0.75, 0.25, 0], ["Ga", "2c", 0.25, 0.25, 0.82]], "relaxed_in": "r²SCAN", "starting_structure": "a guess, made by putting other elements into another crystal's structure, and relaxing or resizing it with learned potentials"}, "ground_state": {"method": "r²SCAN", "program": "our DFT code", "energy_above_hull_meV_per_atom": 0, "magnetic_order": "none"}, "notes_on_the_results": {"notes": ["Within 1.5 eV of the Fermi level the density of states, per eV and atom and averaged over about 0.1 eV, is highest (1.53) at the lower end of that range. Within 1.5 eV of the Fermi level it is lowest (0.24) at −0.15 eV.", "The remaining notes are on the crystal's structure and ground state.", "Learned potentials relaxed some other structures of this formula and put them higher, and DFT didn't calculate them, so one may still be lower."]}, "run_times": {"this_property": ["Our DFT code, r²SCAN single point with density of states (6 atoms, 320 k-points, 2,250-point k-mesh for the density of states): 36 s on 4 vCPUs (AMD EPYC)."]}}